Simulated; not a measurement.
{"property": "how strain changes a point defect's energies", "host": "4H-SiC", "formula": "SiC", "defect": "Ag on a site of Si", "symbol": "Ag_Si", "method": "Plane-wave PAW DFT, in a supercell of 400 sites with one k-point at Γ, Gaussian smearing of 0.01 eV and no symmetry, at 0 K and without vibrations, dispersion or spin–orbit coupling. Each charge starts from its own lowest site, structure and spin, which a search of many sites, rebonded shapes and random moves had found in r²SCAN and HSE06, without strain. HSE06 relaxed the atoms to 0.005 eV/Å without strain, and to 0.01 at each strain of the series. DD-r²SCAN and r²SCAN each moved the atoms again, without strain. Each method has its own lattice and elastic constants, and its cutoff's middle is 390 eV in HSE06, 450 eV in DD-r²SCAN and 450 eV in r²SCAN. DD-r²SCAN is a dielectric-dependent global hybrid on r²SCAN, whose 15.1% of exact exchange is the inverse of r²SCAN's optical permittivity. G₀W₀ gives only the slope of the host's gap, on r²SCAN's orbitals and lattice and among 6×6×2 k-points. Each relaxed cell was searched for lower electronic states, with an open shell's net spin held. A strained one starts from the unstrained structure and magnetic order, so another form may come lower under strain. Dipoles come from the stress less the perfect supercell's, averaged over the defect's own symmetry. Charged formation energies have Kumagai and Oba's correction, with r²SCAN's static permittivity and its slope in the strain. Their dipoles take the band edge's own slope, in place of the program's estimated offset.", "known_error": "Against measurements, and as a share of their mean size, HSE06 missed the volumes of 12 dopants in Si, Ge, GaAs and diamond by 20% on average, the pressure shifts of 16 levels in Si, Ge, GaAs and InP by 19%, and the traceless dipoles of 6 defects in Si and diamond by 26%, with every clear sign right. Most of those levels' shifts are largely the band's own. No other host was checked, and so no oxide or nitride.", "definitions": "Strain and stress are positive in tension. The conventional cell's a lies along x and its b in the plane of x and y, and tensors are listed as xx, yy, zz, yz, xz and xy. The elastic dipole is minus the formation energy's slope in the strain, with the atoms' chemical potentials fixed. The relaxation volume is that energy's slope in the pressure, where 1 Å³ is 6.24 meV/GPa. It's the crystal's change of volume at a fixed number of sites. An atom's listed neighbours are only its nearest, and may leave out bonds that are over about a tenth longer. A charged defect's values depend on where its electrons go, and have the Fermi level tied to the valence band's top unless they name the conduction band. Where a strain splits either edge, dipoles and slopes take its mean, while the series takes the highest valence state and the lowest conduction one. Under biaxial strain the crystal is a film on the named plane with a free face, and under uniaxial stress a bar along the named direction with free sides, both by linear elasticity. Slopes are for the printed orientation under each equivalent plane or direction. The series takes at each sign the one that lowers the energy most, as if the defect could turn. Each charge is oriented and turned by itself, so the difference of two charges' printed slopes needn't be a level's. The values hold only for the printed form and its copies under the host's symmetry. Any form on an unlike site or along an unlike bond (basal instead of along c, or the reverse) wasn't strained, though it can lie close in energy and have slopes of the other sign.", "notes": ["At the charge -1: Another spin lay close in the search, so the spin is uncertain.", "By the search it can also take the charge -3 and -2, at which it wasn't strained."], "host_crystal": {"space_group": "P6_3mc", "a_b_c_Å": {"HSE06": [3.073, 3.073, 10.056], "DD-r²SCAN": [3.069, 3.069, 10.048], "r²SCAN": [3.078, 3.078, 10.077]}, "volume_per_atom_Å3": {"HSE06": 10.28, "DD-r²SCAN": 10.25, "r²SCAN": 10.33}, "bulk_modulus_GPa": {"HSE06": 233, "DD-r²SCAN": 235, "r²SCAN": 227}, "elastic_constants_in_HSE06_GPa": {"C11": 528, "C12": 115, "C13": 58, "C33": 577, "C44": 171, "C66": 207}, "band_gap_eV": {"HSE06": 3.15, "DD-r²SCAN": 3.51, "r²SCAN": 2.61}, "gap_under_pressure_meV_per_GPa": {"HSE06": 2.4, "DD-r²SCAN": 3.0, "r²SCAN": 2.2, "G₀W₀": 4.4}, "dipole_to_add_per_unit_charge_for_the_conduction_band_in_HSE06_eV": [-2.6, -2.6, 6.7, 0.0, 0.0, 0.0]}, "states": [{"charge": 1, "net_spin_μB": 2, "structure_in_HSE06": {"point_group_within_0.04_Å": "m", "in_words": "One Ag has 4 C at 2.13 to 2.15 Å, and lies on a site of Si, which in the perfect crystal has 4 neighbours at a mean 1.89 Å. The largest moments, in μB, are 0.34 on Ag, 0.34 on C, 0.30 on C and 0.30 on C.", "nearest_atoms_Å": ["Ag 0.00 0.00 0.00", "C 1.75 -0.96 -0.72", "C 0.00 2.01 -0.70", "C -1.75 -0.96 -0.72", "C 0.00 0.03 2.15"]}, "Bader_charges_and_volumes_in_HSE06": "Ag +0.43 e and 15.3 Å³; the perfect host's C -2.87 e and 16.3 Å³; the perfect host's Si +2.87 e and 4.3 Å³", "elastic_dipole_eV": {"HSE06": [15.3, 8.4, 11.6, 1.3, 0.0, 0.0], "DD-r²SCAN": [15.7, 8.7, 11.8, 1.4, 0.0, 0.0], "r²SCAN": [15.3, 8.1, 11.6, 0.7, 0.0, 0.0]}, "relaxation_volume_Å3": {"HSE06": 8.1, "DD-r²SCAN": 8.2, "r²SCAN": 8.2}, "relaxation_volume_with_the_Fermi_level_at_the_conduction_band_Å3": {"HSE06": 8.5, "DD-r²SCAN": 8.7, "r²SCAN": 8.6}, "slopes_of_the_formation_energy": {"meV_per_%_of_biaxial_strain": {"(0 0 1)": {"HSE06": -213, "DD-r²SCAN": -222, "r²SCAN": -213}}, "meV_per_%_of_strain_under_uniaxial_stress": {"[1 0 0]": {"HSE06": -126, "DD-r²SCAN": -130, "r²SCAN": -128}, "[1 1 0], [0 1 0]": {"HSE06": -63, "DD-r²SCAN": -67, "r²SCAN": -63}}}}, {"charge": 0, "net_spin_μB": 3, "structure_in_HSE06": {"point_group_within_0.04_Å": "3m", "in_words": "One Ag has 4 C at 2.13 to 2.14 Å, and lies on a site of Si, which in the perfect crystal has 4 neighbours at a mean 1.89 Å. The largest moments, in μB, are 0.54 on Ag, 0.34 on C, 0.34 on C and 0.34 on C.", "nearest_atoms_Å": ["Ag 0.00 0.00 0.00", "C 1.75 1.01 -0.71", "C 0.00 -2.02 -0.71", "C -1.75 1.01 -0.71", "C 0.00 0.00 2.14"]}, "Bader_charges_and_volumes_in_HSE06": "Ag +0.40 e and 15.3 Å³", "elastic_dipole_eV": {"HSE06": [12.6, 12.6, 12.8, 0.0, 0.0, 0.0], "DD-r²SCAN": [12.9, 12.9, 13.2, 0.0, 0.0, 0.0], "r²SCAN": [12.3, 12.3, 12.6, 0.0, 0.0, 0.0]}, "relaxation_volume_Å3": {"HSE06": 8.7, "DD-r²SCAN": 8.9, "r²SCAN": 8.8}, "slopes_of_the_formation_energy": {"meV_per_%_of_biaxial_strain": {"(0 0 1)": {"HSE06": -226, "DD-r²SCAN": -234, "r²SCAN": -224}}, "meV_per_%_of_strain_under_uniaxial_stress": {"[1 0 0], [1 1 0], [0 1 0]": {"HSE06": -89, "DD-r²SCAN": -93, "r²SCAN": -89}}}}, {"charge": -1, "net_spin_μB": 2, "structure_in_HSE06": {"point_group_within_0.04_Å": "3m", "in_words": "One Ag has 4 C at 2.13 to 2.14 Å, and lies on a site of Si, which in the perfect crystal has 4 neighbours at a mean 1.89 Å. The largest moments, in μB, are 0.39 on Ag, 0.29 on C, 0.29 on C and 0.29 on C.", "nearest_atoms_Å": ["Ag 0.00 0.00 0.00", "C 0.00 0.00 2.13", "C 1.73 -1.00 -0.78", "C 0.00 2.00 -0.78", "C -1.73 -1.00 -0.78"]}, "Bader_charges_and_volumes_in_HSE06": "Ag +0.35 e and 15.4 Å³", "elastic_dipole_eV": {"HSE06": [8.9, 8.9, 22.0, 0.0, 0.0, 0.0], "DD-r²SCAN": [9.2, 9.2, 22.5, 0.0, 0.0, 0.0], "r²SCAN": [8.7, 8.7, 21.7, 0.0, 0.0, 0.0]}, "relaxation_volume_Å3": {"HSE06": 9.2, "DD-r²SCAN": 9.3, "r²SCAN": 9.2}, "relaxation_volume_with_the_Fermi_level_at_the_conduction_band_Å3": {"HSE06": 8.8, "DD-r²SCAN": 8.9, "r²SCAN": 8.9}, "slopes_of_the_formation_energy": {"meV_per_%_of_biaxial_strain": {"(0 0 1)": {"HSE06": -134, "DD-r²SCAN": -143, "r²SCAN": -135}}, "meV_per_%_of_strain_under_uniaxial_stress": {"[1 0 0], [1 1 0], [0 1 0]": {"HSE06": -53, "DD-r²SCAN": -57, "r²SCAN": -54}}}}], "levels": [{"transition": "(+1/0)", "above_the_valence_band_eV": {"HSE06": 0.39, "DD-r²SCAN": 0.5, "r²SCAN": 0.2}, "growth_of_its_distance_from_the_valence_band_meV_per_GPa": {"HSE06": 4, "DD-r²SCAN": 4, "r²SCAN": 4}, "growth_of_its_distance_from_the_conduction_band_meV_per_GPa": {"HSE06": -2, "DD-r²SCAN": -1, "r²SCAN": -1}}, {"transition": "(0/-1)", "above_the_valence_band_eV": {"HSE06": 1.48, "DD-r²SCAN": 1.66, "r²SCAN": 1.17}, "growth_of_its_distance_from_the_valence_band_meV_per_GPa": {"HSE06": 3, "DD-r²SCAN": 3, "r²SCAN": 3}, "growth_of_its_distance_from_the_conduction_band_meV_per_GPa": {"HSE06": 0, "DD-r²SCAN": 0, "r²SCAN": -1}}], "agreement_of_the_methods": "Each of the defect's volumes and slopes has 3 methods. Of the 13 that aren't close to zero, they agree on every sign, and their range is a median 4% of the largest size. They agree on the order of the charges' volumes.", "series_in_HSE06": {"hydrostatic_pressure": {"volume_change_%": [-1.5, 0.0, 1.5], "pressure_GPa": [3.6, 0.0, -3.38], "band_gap_eV": [3.154, 3.146, 3.137], "charge_+1": {"change_in_formation_energy_meV": [178, 0, -175], "the_same_at_the_conduction_band_meV": [186, 0, -184], "mean_distance_from_Ag_to_its_4_nearest_C_Å": [2.119, 2.131, 2.144]}, "charge_0": {"change_in_formation_energy_meV": [192, 0, -188], "mean_distance_from_Ag_to_its_4_nearest_C_Å": [2.125, 2.137, 2.15]}, "charge_-1": {"change_in_formation_energy_meV": [201, 0, -198], "mean_distance_from_Ag_to_its_4_nearest_C_Å": [2.127, 2.139, 2.151]}, "(+1/0)_above_the_valence_band_eV": [0.399, 0.385, 0.372], "(0/-1)_above_the_valence_band_eV": [1.485, 1.476, 1.466]}, "biaxial_strain_on_(0 0 1)": {"strain_%": [-2.0, -1.0, 0.0, 1.0, 2.0], "stress_GPa": [-13.71, -6.58, 0.0, 6.06, 11.62], "volume_change_per_unit_strain": 1.8, "band_gap_eV": [2.986, 3.073, 3.146, 3.145, 3.042], "rise_of_the_valence_top_beyond_its_mean_slope_meV": [14, 3, 0, 62, 158], "charge_+1": {"change_in_formation_energy_meV": [418, 212, 0, -159, -299], "the_same_at_the_conduction_band_meV": [258, 139, 0, -160, -403], "mean_distance_from_Ag_to_its_4_nearest_C_Å": [2.101, 2.116, 2.131, 2.148, 2.164]}, "charge_0": {"change_in_formation_energy_meV": [439, 223, 0, -228, -460], "mean_distance_from_Ag_to_its_4_nearest_C_Å": [2.109, 2.123, 2.137, 2.153, 2.169]}, "charge_-1": {"change_in_formation_energy_meV": [231, 125, 0, -200, -442], "mean_distance_from_Ag_to_its_4_nearest_C_Å": [2.11, 2.124, 2.139, 2.155, 2.171]}, "(+1/0)_above_the_valence_band_eV": [0.406, 0.396, 0.385, 0.316, 0.225], "(0/-1)_above_the_valence_band_eV": [1.268, 1.378, 1.476, 1.504, 1.494]}, "uniaxial_stress_along_[1 0 0]_unless_another_is_named": {"strain_%": [-1.0, 0.0, 1.0], "stress_GPa": [-5.12, 0.0, 4.87], "volume_change_per_unit_strain": 0.71, "band_gap_eV": [3.04, 3.146, 3.068], "rise_of_the_valence_top_beyond_its_mean_slope_meV": [55, 0, 50], "charge_+1": {"direction": ["[1 1 0]", null, "[1 0 0]"], "change_in_formation_energy_meV": [99, 0, -81], "the_same_at_the_conduction_band_meV": [-7, 0, -159], "mean_distance_from_Ag_to_its_4_nearest_C_Å": [2.123, 2.131, 2.137]}, "charge_0": {"change_in_formation_energy_meV": [86, 0, -93], "mean_distance_from_Ag_to_its_4_nearest_C_Å": [2.132, 2.137, 2.144]}, "charge_-1": {"change_in_formation_energy_meV": [-7, 0, -107], "mean_distance_from_Ag_to_its_4_nearest_C_Å": [2.133, 2.139, 2.145]}, "(+1/0)_above_the_valence_band_eV": [0.372, 0.385, 0.373], "(0/-1)_above_the_valence_band_eV": [1.383, 1.476, 1.462]}}, "run_times": ["HSE06 relaxation and search for lower states of the perfect supercell, in the DFT code (400 atoms): 36 s on one H200.", "HSE06 relaxation and search for lower states, in the DFT code, 3 runs (400 atoms): 1,432 to 3,933 s each on 16 vCPUs (AMD EPYC, Intel Xeon).", "HSE06 relaxations and searches for lower states under strain of the perfect supercell, in the DFT code, 3 runs (400 atoms): 63 to 113 s each on one H200.", "HSE06 relaxations and searches for lower states under strain of the perfect supercell, in the DFT code (400 atoms): 61 s on one H100.", "HSE06 relaxations and searches for lower states under strain, in the DFT code, 3 runs (400 atoms): 12,048 to 19,055 s each on 16 vCPUs (Intel Xeon).", "DD-r²SCAN relaxation and search for lower states of the perfect supercell, in the DFT code (400 atoms): 45 s on one H100.", "DD-r²SCAN relaxation and search for lower states, in the DFT code, 3 runs (400 atoms): 60 to 79 s each on one H100.", "r²SCAN relaxation and search for lower states of the perfect supercell, in the DFT code (400 atoms): 122 s on 16 vCPUs (AMD EPYC).", "r²SCAN relaxation and search for lower states, in the DFT code, 3 runs (400 atoms): 241 to 746 s each on 16 vCPUs (AMD EPYC, Intel Xeon)."]}